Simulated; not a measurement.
{"formula": "FrHgF5", "space_group": "Imma", "property": "orbital make-up of the electronic states", "method": {"name": "r²SCAN, with Löwdin's projections of the states", "program": "our DFT code", "known_error": "In our tests on 61 crystals, our DFT code and VASP agreed within 0.05 eV on a centre and 1 point on a share nine times in ten, but another choice of orbitals often changes a share by 10 to 60% of itself, and typically moves a centre by 0.1 eV, or by 0.3 for an early metal's d and 0.7 for a metal's p."}, "notes": ["Our DFT code projects the states on free atoms' orbitals, made orthogonal by Löwdin's method, and our own script averages over energy, so counts and shares are approximate.", "A shell's centre is the mean energy of the middle 80% of its filled states, over all its element's atoms, and its marks are the means around their 10% and 90% points. Its count includes its share of the bonds, so a formally empty shell has one too.", "What a shell has below the lowest energy that is counted, as in the 2s bands of N, O and F, is left out, so its count can be short.", "Energies are from the Fermi level, and states are counted down to −12 eV, or −17 for Hg 5d. A shell may have gaps between its marks, so its centre is a mean and needn't be a level. Weight in a distant band can pull a mark far out, and the centre too.", "Densities of states are of both spins, and are converged to about 5%, except beside narrow peaks and in dips. Those at the Fermi level are averaged over about 0.1 eV, so beside a steep edge they take in its tail.", "The empty d shell of Fr isn't projected on, though those of Ca, Sr and Ba are. So the other atoms' figures take in part of that weight, and can read up to about a fifth higher than they would beside one of those three.", "The rest of the states lies in shells that aren't named, such as most elements' outer s, or in no orbital, as between the atoms. Most metals' empty p shells aren't projected on, so their neighbours' counts and shares take in part of that weight.", "These states are calculated without spin–orbit coupling, which would split Hg 5d.", "The remaining notes are on the crystal's structure and ground state.", "Nearly all the compounds of Fr from which the hull is built are copies of like elements' compounds, so a missing competing phase is likelier than usual.", "Without a U, r²SCAN can turn an insulating oxide or halide with moments into a metal.", "r²SCAN can give a metal moments that are too large, or that the real one lacks, and can choose the wrong order."], "caution": "The crystal's structure or ground state is in some doubt; see the notes after the results.", "structure": {"cell": {"a": 8.098, "b": 9.128, "c": 8.11}, "sites": [["Fr", "4e", 0, 0.25, 0.4541], ["Hg", "4a", 0, 0, 0], ["F", "4e", 0, 0.25, 0.082], ["F", "8f", 0.2403, 0, 0], ["F", "8h", 0, 0.0495, 0.767]], "relaxed_in": "r²SCAN", "starting_structure": "a guess, made by putting other elements into another crystal's structure, with its cell estimated from like compounds, by learned potentials and a fit to DFT's volumes"}, "values": {"filled_shells": {"Hg 5d": {"electrons_per_atom": 9.1, "centre_eV": -6.88, "lower_mark_eV": -8.3, "upper_mark_eV": -3.1}, "F 2p": {"electrons_per_atom": 5.6, "centre_eV": -2.96, "lower_mark_eV": -6.0, "upper_mark_eV": -1.0}}, "states_at_the_fermi_level_per_eV_per_atom": 0.42, "mean_states_per_eV_per_atom_in_ranges_from_the_fermi_level": {"−1.5 to 0 eV": 0.52, "−0.3 to 0 eV": 0.27, "0 to 0.3 eV": 0.92, "0 to 1.5 eV": 0.19}, "shares_at_the_fermi_level_percent": {"F 2p": 68, "Hg 5d": 28, "the rest": 4}, "states_at_the_fermi_level_per_eV_per_atom_of_its_element": {"Hg 5d": 0.82, "F 2p": 0.4}}, "ground_state": {"method": "r²SCAN", "program": "our DFT code", "energy_above_hull_meV_per_atom": 3, "magnetic_order": "ferromagnetic", "kind_of_order_is_decided_in_this_method": false}, "notes_on_the_results": {"notes": ["Within 1.5 eV of the Fermi level the density of states, per eV and atom and averaged over about 0.1 eV, is highest (1.79) at −1.10 eV. It stays above half of that from −1.23 to −0.98 eV. Within 1.5 eV of the Fermi level it is lowest (0.000) at the upper end of that range.", "The remaining notes are on the crystal's structure and ground state.", "The crystal's relaxation moved far from the starting structure.", "The magnetic order is undecided, since the lowest states are too close to rank with confidence.", "Spin–orbit coupling takes the ground state's density of states at the Fermi level from 0.42 to 0.31 per eV per atom."]}, "run_times": {"this_property": ["Our DFT code, r²SCAN single point with density of states (14 atoms, 6×6×6 k-mesh, 12×12×12 k-mesh for the density of states, spin-polarised): 2.5 min on 16 vCPUs (Intel Xeon)."]}}